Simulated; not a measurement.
{"formula": "Sr2Ti7O16", "space_group": "R-3", "property": "a calculation that gave no result", "of": {"calculation": "a search for hops corrected by DFT", "settings": {"ion": "O", "by": "vacancy", "directions": 1}}, "method": {"name": "a search for hops corrected by DFT, for the crystal as relaxed in r²SCAN", "program": "UPET 0.3.1, and the DFT code"}, "notes": ["The remaining notes are on the crystal's structure and ground state.", "The gap in r²SCAN is typically 20 to 30% too narrow, by our tests."], "structure": {"cell": {"a": 6.094, "c": 25.025}, "sites": [["Sr", "6c", 0, 0, 0.3333], ["Ti", "3a", 0, 0, 0], ["Ti", "18f", 0.0007, 0.3731, 0.8831], ["O", "6c", 0, 0, 0.2323], ["O", "6c", 0, 0, 0.4322], ["O", "18f", 0.0059, 0.2699, 0.9551], ["O", "18f", 0.0171, 0.2837, 0.1373]], "relaxed_in": "r²SCAN", "starting_structure": "a guess, made by putting other elements into a known structure and scaling its cell"}, "ground_state": {"method": "r²SCAN", "program": "dft", "energy_above_hull_meV_per_atom": 69, "magnetic_order": "none"}, "notes_on_the_results": {"notes": ["No barrier is given for O by vacancies, since one candidate hop's saddle wasn't reached or wasn't sought, and the learned potential's rough energy halfway along it, 1.12 eV in this supercell, leaves open that this hop gives a lower path, once 0.05 eV is allowed for that energy's error. The search ran in the learned potential PET-MAD, in a supercell of 100 atoms that repeats every 10.9 Å, with the crystal's lattice held. The vacancy is made by removing O²⁻, against a uniform background charge. As the potential relaxes it, without DFT, the vacancy is lowest at O2. It is 2.16 eV higher at O1 and 2.18 eV higher at O3. A plain vacancy at O4 isn't stable. In r²SCAN, with the potential's correction for the cell's size, O2 is the lowest, and O1 is 2.09 eV higher. Energies are counted from the vacancy's lowest form, and the potential's values, with the same correction for the cell's size, are in brackets. Those values and all of the potential's other figures below come from structures that the potential relaxed and DFT didn't. The vacancy's hop calculated in r²SCAN is one from O2 to O1, in which 2 atoms move, but not in step, by 3.25 and 2.47 Å, with its saddle at 2.16 eV (2.16). The potential's own energies, on structures that it relaxed and DFT didn't, give 2.16 eV. Taken as they stand, DFT's give a path in the ab plane at 2.16 eV, which includes −0.19 eV for the cell's size, from structures that the potential relaxed and DFT didn't. That figure is at best an upper limit, and doesn't count as a value. In the supercell the potential has 2.35 eV for the saddle that limits its own easiest path, and on the same structures, with no atom moved, a second potential, PET-OMat, has 2.10 eV."]}, "run_times": {"this_calculation": ["The learned potential PET-MAD, relaxations and nudged elastic bands for a vacancy's hops, then single points of the smaller cell in PET-OMat (99 atoms, at least 14 paths, minima and saddles relaxed again with 199 atoms): 4.9 h on 16 vCPUs (AMD EPYC).", "The learned potential PET-MAD, finite-difference Hessian to precondition DFT's steps, 3 runs (99 atoms): 79 to 88 s each on 4 vCPUs (Intel Xeon), summing to 4.2 min.", "r²SCAN single point, 15 runs (99 atoms, 1 k-point, charged cell): 27 to 36 s each on 4 vCPUs (AMD EPYC), summing to 7.6 min.", "Together these used 78 vCPU-hours."]}}